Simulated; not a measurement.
{"property": "nucleation of a metal on a surface: a small cluster, flat against heaped", "metal": "Cu", "atoms": 4, "substrate": "bare Si(100), with buckled dimers (p(2×2))", "series": ["Cu clusters on bare Si(100), with buckled dimers (p(2×2)), by the number of atoms", "Clusters of 4 atoms on bare Si(100), with buckled dimers (p(2×2)), by the metal", "Clusters of 4 Cu atoms, by the substrate"], "slab": "The slab was cut from the bulk crystal, with 7 atomic layers and an H-capped back. The lowest 2 layers and their H are held. Its cell has 72 atoms. The p(2×2) buckling stands in for the real face's closely related c(4×2).", "method": "Plane-wave PAW DFT, with a dipole correction, a 2×2 k-mesh shifted off Γ and 0.03 eV of Gaussian smearing, from which the energies are extrapolated to none. r²SCAN+rVV10 (cutoff 510 eV) chose the structures. PBEsol (510 eV) and rev-vdW-DF2 (510 eV) relaxed those again wherever they give a value, with no wider search. All are on r²SCAN+rVV10's lattice. HSE06+D3(BJ) (510 eV) gives single points on r²SCAN+rVV10's structures. In the DFT code each final energy had a search for lower electronic states with collinear spins, which doesn't try every magnetic order. There is no spin–orbit, zero-point or thermal term, and no vibrations were calculated. The free atom is in each method's lowest state, which needn't be the real atom's.", "search": "The learned potentials PET-MAD-S v1.6.0 and PET-OMat-S v1.0.0 (with D3) and a third one relaxed 522 random, grown and altered starts, some of them as deep as the lone adatom, and any that split or came within 4.3 Å of its periodic image was dropped. r²SCAN+rVV10 at 450 eV on a 1×1 k-mesh shifted off Γ began to relax 39 of their low structures, and went on with 3, of which 2 had the full settings. A potential also chose some of the relaxations' steps, but every structure here ends on DFT's own forces (at most 0.06 eV/Å, or 0.08 in the other relaxed methods). HSE06+D3(BJ)'s values for the lone adatom are from another structure, which another search had chosen, and which is 0.10 eV lower in that method. The lone adatom was relaxed from a structure that another search had found.", "definitions": "A cluster is heaped if an atom sits on top of others, or stands over 1.2 Å above one and clearly further from the slab, so an upright one counts. Any other is called flat, and can be tilted, puckered or even three-dimensional. Either may be a saddle. One under which a bond of the slab has parted counts apart, as reacted. Reactions, alloying and defects weren't searched for. But for their difference, the energies are of the lower of flat and heaped, and a positive binding is a gain.", "known_errors": "This method missed our own marks against measurements. In r²SCAN+rVV10, dimers' binding on metals had a median error of 47% (0.09 eV; always guessing the measured median gives 34%), too strong in 6 of 14, with the right sign in 10 of 11 changes over 0.1 eV. Lone atoms' binding, nearly all on metals, had a median error of 26% (0.53 eV; always guessing the measured median gives 15%), too strong in 21 of 26, with the right sign in 48 of 62 changes over 0.1 eV. Whether the flat cluster of six is the lower gave the observed wetting in 50 of 59 pairs, and wrongly said 'wets' in 9 and 'does not wet' in 0, while guessing that metals alone are wetted gets 50. No nitride, silica or passivated face was among these. A search of twice the effort from another seed, on 25 random pairs of this sort, ended over 0.1 eV lower for 8 of 129 structures and as much higher for 1 (by at most 1.2 eV, or 11% of that one's binding against free atoms). It found 6 forms that the first hadn't, and missed 3. With a denser mesh (and a metal one layer thicker) or a wider sheet, the binding per atom of 12 clusters of four against free atoms moved by at most 0.09 eV (2%). Heaped less flat moved by at most 0.11 eV (10% of its mean size), but for one case whose new search missed the lowest heap, by 2.0 eV.", "doubts": ["Some of these results are doubtful; see the notes after them."], "note": "Its heaped form reaches 2.5 Å deeper than the flat one, into the surface or a hollow of it, and so isn't a mound on top.", "energies_eV": {"heaped less flat, for the whole cluster (positive if flat is lower)": {"r²SCAN+rVV10": 0.53, "PBEsol": 0.15, "rev-vdW-DF2": 0.34, "HSE06+D3(BJ)": 0.66}, "binding per atom, against lone adatoms": {"r²SCAN+rVV10": 0.16, "PBEsol": -0.23, "rev-vdW-DF2": 0.19, "HSE06+D3(BJ)": 0.36}, "binding of the last atom, against a lone adatom": {"r²SCAN+rVV10": 0.37, "PBEsol": -0.17, "rev-vdW-DF2": 0.26}, "energy per atom over the bulk metal": {"r²SCAN+rVV10": 0.42, "PBEsol": 0.53, "rev-vdW-DF2": 0.46}, "binding per atom, against free atoms": {"r²SCAN+rVV10": 3.72, "PBEsol": 3.55, "rev-vdW-DF2": 3.14, "HSE06+D3(BJ)": 3.22}, "binding against two clusters, of 2 and 2 atoms": {"r²SCAN+rVV10": 0.73, "PBEsol": 0.59, "rev-vdW-DF2": 0.56, "HSE06+D3(BJ)": 0.73}}, "agreement_on_the_sign": {"heaped less flat, for the whole cluster (positive if flat is lower)": "all 4 methods agree", "binding per atom, against lone adatoms": "the methods disagree"}, "structures_in_r²SCAN+rVV10": {"surface_cell_ang": [[10.87, 0.0], [0.0, 10.87]], "flat": {"shape": "planar", "raised_atoms": 0, "distances_between_neighbours_ang": [2.39, 2.39, 2.39, 2.39, 2.62], "each_atom's_nearest_in_the_slab_ang": ["Si 2.49, Si 2.50", "Si 2.35, Si 2.35, Si 2.46", "Si 2.35, Si 2.35, Si 2.46", "Si 2.49, Si 2.49"], "heights_over_the_clean_slab's_highest_atom_but_H_ang": [0.55, 0.67, 0.67, 0.55], "largest_move_of_a_slab_atom_but_H_ang": 0.73, "bader_charge_e": 0.23, "atoms'_Hirshfeld_moments_muB": [0.0, 0.0, 0.0, 0.0], "moment_of_the_cell_muB": 0.0, "highest_filled_and_lowest_empty_level_on_the_mesh_from_the_vacuum_eV": [-4.99, -4.25], "binding_within_the_cluster_lifted_off_and_frozen_eV": 6.39, "binding_of_that_frozen_cluster_to_the_slab_eV": 8.47, "distance_to_its_periodic_image_ang": 8.5, "atoms_from_its_middle_ang": ["Cu -1.41 -1.41 -0.06", "Cu -0.93 0.93 0.06", "Cu 0.93 -0.93 0.06", "Cu 1.41 1.41 -0.06"], "nearest_slab_atoms_ang": ["Si 3.00 -0.33 -0.87", "Si -3.00 0.33 -0.87", "Si 0.33 -3.00 -0.87", "Si -0.34 3.00 -0.87", "Si 1.42 -1.42 -2.30", "Si -1.42 1.42 -2.30"]}, "heaped": {"shape": "three-dimensional", "raised_atoms": 1, "distances_between_neighbours_ang": [2.4, 2.4, 2.64, 2.69], "each_atom's_nearest_in_the_slab_ang": ["Si 2.45, Si 2.47", "Si 2.37, Si 2.39, Si 2.39, Si 2.40, Si 2.40, Si 2.41", "Si 2.28, Si 2.40, Si 2.47", "Si 2.28, Si 2.39, Si 2.47"], "heights_over_the_clean_slab's_highest_atom_but_H_ang": [0.56, -1.94, 0.71, 0.76], "largest_move_of_a_slab_atom_but_H_ang": 0.79, "bader_charge_e": -0.02, "atoms'_Hirshfeld_moments_muB": [0.0, 0.0, 0.0, 0.0], "moment_of_the_cell_muB": 0.0, "highest_filled_and_lowest_empty_level_on_the_mesh_from_the_vacuum_eV": [-5.07, -4.42], "binding_within_the_cluster_lifted_off_and_frozen_eV": 5.07, "binding_of_that_frozen_cluster_to_the_slab_eV": 9.26, "distance_to_its_periodic_image_ang": 8.3, "atoms_from_its_middle_ang": ["Cu -0.84 -0.54 0.54", "Cu -0.27 -1.17 -1.96", "Cu -0.39 1.81 0.69", "Cu 1.51 -0.09 0.74"], "nearest_slab_atoms_ang": ["Si 3.59 0.37 -0.08", "Si 0.03 3.89 -0.14", "Si 0.85 -2.21 -0.16", "Si -2.36 -2.01 -2.75", "Si 0.52 0.89 -2.88", "Si 2.02 -0.55 -1.64", "Si -0.87 -3.44 -1.45", "Si -2.45 1.10 -0.32", "Si -0.91 -0.57 -4.21", "Si -0.92 2.30 -1.68"]}}, "states_in_HSE06+D3(BJ)": {"flat": {"moment_of_the_cell_muB": 0.0, "highest_filled_and_lowest_empty_level_on_the_mesh_from_the_vacuum_eV": [-5.1, -4.03]}, "heaped": {"moment_of_the_cell_muB": 0.0, "highest_filled_and_lowest_empty_level_on_the_mesh_from_the_vacuum_eV": [-5.18, -4.21]}, "clean slab": {"band_edges_from_the_vacuum_on_a_2x2_mesh_through_Gamma_eV": [-5.52, -4.79]}, "D3's_part_of_heaped_less_flat_which_can_jump_with_coordination_eV": -0.14}, "lone_adatom": {"binding_against_the_free_atom_eV": {"r²SCAN+rVV10": 3.56, "PBEsol": 3.77, "rev-vdW-DF2": 2.95, "HSE06+D3(BJ)": 2.86}, "in_r²SCAN+rVV10": {"each_atom's_nearest_in_the_slab_ang": ["Si 2.32, Si 2.32, Si 2.32, Si 2.36, Si 2.36, Si 2.37"], "heights_over_the_clean_slab's_highest_atom_but_H_ang": [-2.16], "largest_move_of_a_slab_atom_but_H_ang": 0.94, "bader_charge_e": -0.3, "atoms'_Hirshfeld_moments_muB": [0.0], "moment_of_the_cell_muB": 0.0, "work_function_eV": 4.86}}, "free_atom's_unpaired_electrons": {"r²SCAN+rVV10": 1.0, "PBEsol": 1.0, "rev-vdW-DF2": 1.0, "HSE06+D3(BJ)": 1.0}, "bulk_metal_cohesive_energy_eV": {"r²SCAN+rVV10": 4.14, "PBEsol": 4.08, "rev-vdW-DF2": 3.6}, "clean_slab_in_r²SCAN+rVV10": {"band_edges_from_the_vacuum_on_a_2x2_mesh_through_Gamma_eV": [-5.36, -4.98]}, "other_runs": "Those of the lone adatom, the clean slab and the other references are in this pair's record of two atoms, and each smaller cluster's in its own.", "notes_on_the_results": {"doubts": ["Under the lone adatom, a slab atom over 4.5 Å away moved by 0.8 Å, so its energy may include a change of the surface itself.", "The lone adatom lies 2.2 Å below the slab's highest atom but H, and so in the surface or a hollow of it.", "Under the heaped cluster of 3, a slab atom over 4.5 Å away moved by 0.5 Å, so its energy may include a change of the surface itself.", "An atom of the heaped cluster of 3 lies 1.9 Å below the slab's highest atom but H, and so in the surface or a hollow of it.", "An atom of the heaped cluster lies 1.9 Å below the slab's highest atom but H, and so in the surface or a hollow of it.", "In r²SCAN+rVV10 the lone adatom has sunk into the surface, while 4 of the 4 atoms of the cluster that the energies use lie over 1.5 Å higher. So its bindings against lone adatoms include the cost of bringing those up, and don't say how atoms bind when they meet on top of the surface.", "The lone adatom is only metastable. A separate search found one that stretches or opens a bond of the surface, and is more strongly bound by 0.15 eV in PBEsol (4% of its binding) and 0.18 eV in r²SCAN+rVV10 (5% of its binding).", "The program questioned the state or energy of the lone adatom in HSE06+D3(BJ) (dispersion_reference_change) and the clean slab in HSE06+D3(BJ) (dispersion_reference_change)."]}, "run_times": ["relaxations with a learned potential, and not DFT, 5 runs (76 atoms): 1 to 24 s each on one shared H100.", "search for a cluster's structures on the learned potential PET-MAD-S v1.6.0 (76 atoms): 525 s on 8 vCPUs (AMD EPYC).", "search for a cluster's structures on the learned potential PET-OMat-S v1.0.0 (76 atoms): 492 s on 8 vCPUs (AMD EPYC).", "r²SCAN+rVV10 points of a first look at a cluster, in the DFT code, 10 runs (76 atoms): 46 to 180 s each on 8 vCPUs (AMD EPYC, Intel Xeon).", "r²SCAN+rVV10 points of a first look at a cluster (first steps chosen on PET-MAD-S v1.6.0, corrected to them), in the DFT code, 5 runs (76 atoms): 84 to 239 s each on 8 vCPUs (AMD EPYC, Intel Xeon).", "r²SCAN+rVV10 points of a first look at a cluster (first steps chosen on PET-OMat-S v1.0.0, corrected to them), in the DFT code, 7 runs (76 atoms): 53 to 180 s each on 8 vCPUs (AMD EPYC, Intel Xeon).", "r²SCAN+rVV10 points that relax a cluster (first steps chosen on PET-OMat-S v1.0.0, corrected to them), in the DFT code, 3 runs (76 atoms): 164 to 219 s each on 8 vCPUs (AMD EPYC).", "r²SCAN+rVV10 points that relax a cluster, with the search for lower states (first steps chosen on PET-OMat-S v1.0.0, corrected to them), in the DFT code, 2 runs (76 atoms): 206 to 572 s each on 16 vCPUs (AMD EPYC, Intel Xeon).", "search for a cluster's structures at the lone adatom's depth, on the learned potential PET-MAD-S v1.6.0, 2 runs (76 atoms): 100 to 127 s each on 16 vCPUs (Intel Xeon).", "search for a cluster's structures at the lone adatom's depth, on the learned potential PET-OMat-S v1.0.0, 2 runs (76 atoms): 94 to 115 s each on 16 vCPUs (AMD EPYC, Intel Xeon).", "r²SCAN+rVV10 points of a first look at a cluster (first steps chosen on PET-MAD-S v1.6.0, corrected to them), in the DFT code, 7 runs (76 atoms): 17 to 22 s each on one H100.", "r²SCAN+rVV10 points of a first look at a cluster (first steps chosen on PET-OMat-S v1.0.0, corrected to them), in the DFT code, 8 runs (76 atoms): 15 to 25 s each on one H100.", "PBEsol points that relax a cluster, with the search for lower states (first steps chosen on PET-OMat-S v1.0.0, corrected to them), in the DFT code, 2 runs (76 atoms): 168 to 358 s each on 16 vCPUs (AMD EPYC, Intel Xeon).", "rev-vdW-DF2 points that relax a cluster, with the search for lower states (first steps chosen on PET-OMat-S v1.0.0, corrected to them), in the DFT code, 2 runs (76 atoms): 220 to 416 s each on 16 vCPUs (Intel Xeon).", "HSE06+D3(BJ) single point of a cluster on its slab, with the search for lower states, in the DFT code, 2 runs (76 atoms): 33 to 41 s each on one H200.", "r²SCAN+rVV10 single points of a cluster lifted off its slab, with the search for lower states, in the DFT code, 2 runs (4 atoms): 82 to 195 s each on 8 vCPUs (AMD EPYC)."]}